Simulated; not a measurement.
{"what": "One Ar atom of 25 eV hits a monolayer of WSe₂, along the normal, as an ion from a plasma would", "aimed_at": "a point 0.1 Å from the highest atom, which is Se", "series": "Other records change one of the energy, the projectile, the angle, the aim and the surface.", "method": "Born–Oppenheimer dynamics on r²SCAN forces from plane-wave PAW DFT in VASP, at a cutoff of 400 eV, with the PAW files Se_GW, W_sv_GW and Ar_GW, the Γ point, Gaussian smearing of 0.08 eV and no dipole correction. Our script moved the atoms by velocity Verlet, with a varying time step. The slab was relaxed in r²SCAN, to forces of 0.03 eV/Å, and starts at rest, with no thermal or zero-point motion. The Ar arrives as a neutral atom with 25 eV far from the surface, and stands for an ion that has been neutralised on its way in. Atoms over 6.8 Å to the side of the first contact have a weak friction, which takes up what would have spread sideways, unless the projectile has touched them or they're off their sites. Spin-polarised states are tried as atoms come loose. They're also tried every 70 steps while a bond is broken. From 216 fs on, up to 32 more trials come every four steps while a recoil of B, C, N, O, S, Se, Mo or W that has been torn from its bonds has no moment, or has come back with a high spin (when a lower one is tried), and up to 20 of them every ten steps while a bond is broken and there's no spin. A torn recoil counts as loose. If a trial's state is lower, and the atom or group that gains the moment is loose, that gets the difference back as motion, having been pulled back by too high a state. Otherwise the difference is lost. Whatever comes clear of the slab is taken out of the cell, and its energy is corrected for the rest of its way by calculating it and the slab apart. The run ends 60 fs after the last atom had 1 eV or was on its way out, or at a limit of time or steps. It goes on for up to 510 fs after the hardest collision while a halogen, or a projectile heavier than He, is driven in and most of the energy is potential, since it may then rebound. This one first stopped at 216 fs, and was continued in case a displaced atom had been slow only at its turning point. If a bond has changed, or the slab has gained or lost an atom, it's then relaxed with its back held, which is a sudden quench. Any fall to another spin state that VASP made by itself, between trials, counts in the total's error.", "surface": "The sheet has the bulk crystal's lattice, and hangs free. For this impact it was repeated sideways, to 1.94 times the area. The cell is W₃₁Se₆₂, over 292 Å², and 3.3 Å thick.", "known_errors": "This is one trajectory, and no yield or mean. The first collision changes smoothly with the aim and the energy, but what leaves and what damage stays can change wholly with a shift of a few tenths of an Å, as a real surface's vibrations would bring. The surface is undamaged, where one under a plasma is soon disordered. The electrons stay in their ground state, so an ion's neutralisation energy and any heating of the electrons are left out. The usual cells' sizes and frictions were tested with the learned potential NEP89 and a ZBL repulsion, on 780 impacts of Ar at 25 to 75 eV on 13 surfaces, against cells of about 800 to 1,500 atoms, which for the amorphous ones were wider but no deeper. The projectile's fate was the same in 97%, and the energy that it kept differed by a mean 0.4% of the impact's. Where either cell lost an atom off its top, both lost as many in about 70%. The counts of broken bonds differed by 28% of their mean. The sheet has no substrate, which would stiffen it, and could catch or send back what passes through. This sort of impact hasn't been checked against measurements.", "depths": "Depths count down from the host's top, which is the highest atom of its own elements in the slab at rest, outside any loose molecule, and are negative above that. Bonds are judged by distance.", "first_atoms_near_the_line_of_flight_in_r²SCAN": [{"atom": "Se", "depth_Å": 0.0, "off_the_line_by_Å": 0.1, "bonded_to": "3 W", "its_shortest_bond_Å": 2.53, "Bader_charge_e": -0.57}, {"atom": "W", "depth_Å": 1.67, "off_the_line_by_Å": 1.81, "bonded_to": "6 Se", "its_shortest_bond_Å": 2.53, "Bader_charge_e": 1.14}, {"atom": "W", "depth_Å": 1.67, "off_the_line_by_Å": 1.94, "bonded_to": "6 Se", "its_shortest_bond_Å": 2.53, "Bader_charge_e": 1.14}, {"atom": "W", "depth_Å": 1.67, "off_the_line_by_Å": 1.97, "bonded_to": "6 Se", "its_shortest_bond_Å": 2.53, "Bader_charge_e": 1.13}], "the_hardest_collision": {"about": "The step with the greatest force on the projectile, before anything had left. Its potential energy counts from the slab at rest and the projectile far away, and is a single point in each method on r²SCAN's structures.", "fs": 27.2, "depth_Å": -1.39, "nearest_atom": "Se", "distance_Å": 1.57, "r²SCAN_force_eV_per_Å": 47.9, "the_projectile's_kinetic_energy_eV": 1.92, "potential_energy_eV": {"r²SCAN": 17.33, "r²SCAN+rVV10": 17.16, "PBEsol": 16.61, "RPBE": 17.77}, "the_methods'_spread": "1.16 eV, which is 5% of the impact's energy"}, "afterwards": {"about": "The slab was relaxed in r²SCAN to forces of 0.03 eV/Å, which can leave a few tenths of an eV of strain. The lasting energy is that of this slab, and of each atom or group that was taken out, relaxed and at rest, over the untouched slab's and the free projectile's. The other methods' are single points on r²SCAN's structures. One k-point couples the damage to its periodic images, so each method's value includes -0.01 eV, by which a shifted 2×2 mesh changes r²SCAN's on the same structures. Places are given less the layer's own drift and ripples.", "lasting_energy_eV (negative is downhill)": {"r²SCAN": 5.33, "r²SCAN+rVV10": 5.59, "PBEsol": 5.95, "RPBE": 4.52}, "methods_on_its_sign": "they agree", "starting_places_with_no_like_atom_within_1_Å": "1 Se", "the_furthest_moves_of_over_1_Å": ["Se from -0.09 -0.03 0.00 to -0.09 -0.04 -3.50"]}, "starting_structure": {"about": "36 atoms at and beneath the first contact, relaxed in r²SCAN. All places are in Cartesian Å, with x and y from the aim, and z from the host's top. The line of flight crosses x = y = 0 at z = 0.00.", "cell": [[11.55, -14.289, 0.0], [6.6, 17.147, 0.0], [0.0, 0.0, 17.3]], "r²SCAN_gap_on_these_k-points_eV": 2.23, "atoms": ["Se -0.09 -0.03 0.00", "Se 3.21 -0.03 0.00", "Se 1.56 2.82 0.00", "Se 1.56 -2.89 0.00", "Se -1.74 2.82 0.00", "Se -1.74 -2.89 0.00", "Se -3.39 -0.03 0.00", "Se 4.86 2.82 0.00", "Se 4.86 -2.89 0.00", "Se -0.09 5.68 0.00", "Se -0.09 -5.75 0.00", "Se -5.04 2.82 0.00", "Se -5.04 -2.89 0.00", "Se 6.51 -0.03 0.00", "Se 3.21 5.68 0.00", "W 1.56 0.92 -1.67", "W -0.09 -1.94 -1.67", "W -1.74 0.92 -1.67", "W 3.21 -1.94 -1.67", "W -0.09 3.78 -1.67", "W -3.39 -1.94 -1.67", "W 4.86 0.92 -1.67", "W 3.21 3.78 -1.67", "W 1.56 -4.80 -1.67", "W -3.39 3.78 -1.67", "W -1.74 -4.80 -1.67", "W -5.04 0.92 -1.67", "Se -0.09 -0.04 -3.33", "Se 3.21 -0.03 -3.33", "Se 1.56 2.82 -3.33", "Se 1.56 -2.89 -3.33", "Se -1.74 2.82 -3.33", "Se -1.74 -2.89 -3.33", "Se -3.39 -0.03 -3.33", "Se 4.86 2.82 -3.33", "Se 4.86 -2.89 -3.33"]}, "run_times": ["r²SCAN relaxation in VASP (93 atoms): 1,131 s on 32 vCPUs (AMD EPYC).", "single points of a free atom or molecule in VASP, in several spin states (r²SCAN), 2 runs (1 atoms): 32 to 46 s each on 16 vCPUs (AMD EPYC).", "a leg of a r²SCAN trajectory in VASP, 7 runs (94 atoms): 1,314 to 8,688 s each on 32 vCPUs (Intel Xeon).", "r²SCAN relaxation in VASP, after an impact, 2 runs (92 atoms): 1,956 to 3,016 s each on 32 vCPUs (AMD EPYC, Intel Xeon).", "single points in VASP (r²SCAN, r²SCAN+rVV10, PBEsol, RPBE), 3 runs (92 to 94 atoms): 369 to 755 s each on 32 vCPUs (AMD EPYC, Intel Xeon).", "single points of a free atom or molecule in VASP, in several spin states (r²SCAN, r²SCAN+rVV10, PBEsol, RPBE), 2 runs (1 atoms): 54 to 60 s each on 16 vCPUs (AMD EPYC).", "single point in VASP (r²SCAN), 2 runs (92 to 93 atoms): 803 to 1,104 s each on 32 vCPUs (AMD EPYC).", "r²SCAN single point in VASP, with Bader's charges by critic2 (93 atoms): 375 s on 32 vCPUs (Intel Xeon)."]}